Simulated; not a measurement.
{"material": "Cmmm BiTi₈O₇(010) on Fddd RuAl₂(001)", "family": "metals on semiconductors and insulators", "design": {"substrate": "RuAl2", "film": "BiTi8O7", "fit": 1}, "method": "One abrupt interface between two stoichiometric slabs in vacuum, at 0 K, with the film strained to the substrate. Each crystal was relaxed beforehand in r²SCAN+rVV10 in VASP. The learned potential PET-MAD ranked its faces and endings, and with D3 chose the arrangement, and but for a ferromagnet set the film's thinning and inner displacements and each slab's far face, which DFT holds as they are. r²SCAN+rVV10 in our DFT code (PAW, 480 eV, dipole correction) relaxed up to 6 Å on each side of the interface, and the same atoms of each slab alone, for up to three pairs of endings. The values are those of the pair with the highest work of separation less what its two cuts cost in the potential. Band edges are those of the unstrained bulk crystals in HSE06, plus any spin–orbit shift from r²SCAN in VASP, lined up by the atoms' potentials in each slab's middle, and followed to the interface along any field there.", "check_against_measurements": {"summary": "The barriers were compared with published measurements on 249 pairs, whatever face was measured and with a pair's two barriers related by its measured gap, and were 0.45 eV off for electrons and 0.53 for holes (root mean square), with the largest misses on wide gaps. Their differences between two substrates under one metal beat predicting none, though for electrons only narrowly without the gaps of over 5 eV, but those between two metals on one substrate didn't: they were 0.44 eV off against 0.38, though 70% of those measured at 0.2 eV or more had the right sign. The works were compared with those of 62 pairs, mostly from liquid drops on ceramics or glass and then raised by 28% (the median by which the solid metals' calculated surface energies exceed their liquids' measured surface tensions), and were 0.76 J/m² too high on average, most of all on nitrides, SiC and diamond, and their differences were worse than predicting none (1.04 against 0.54 J/m²). The dipole is unchecked. Where two metals' barriers were calculated to differ by 0.65 eV or more, the measured difference was typically a third of that, so a ranking of metals is the calculation's, and may not hold in real contacts. The 25 electron barriers that were calculated at 0.6 eV or less, with 1.5 eV or more for holes, were 0.5 eV too low on average. About a fifth of the library was added after this comparison: most of its magnets, ordered alloys and semimetals, every crystal of over 24 atoms, and those with Pr, Nd or a noble gas. Eleven electron barriers with those metals, seven of them Cr's, were then 0.77 eV off, or 0.43 without Cr on BN, which was 2.2 eV too low. Three more were stopped unfinished.", "properties": {"electron barrier": {"bar": "missed, with an error in a change of substrate of 0.63 eV, against a bar of 0.40 and 1.31 for predicting no change", "least_change_taken_as_resolved": "0.65 eV"}, "hole barrier": {"bar": "missed, with an error in a change of substrate of 0.80 eV, against a bar of 0.40 and 1.71 for predicting no change", "least_change_taken_as_resolved": "0.8 eV"}}, "failed": {"a barrier's change between two metals on one substrate": "an error of 0.44 eV, against a bar of 0.40 and 0.38 for predicting no change", "work of separation": "an error in a change of 1.04 J/m², against a bar of 0.45 and 0.54 for predicting no change"}}, "known_limit": "Against measurements of liquid metals on crystals with a gap, this method's works of separation did worse than predicting no change. They are those of ideal, clean faces, and can be many times the measured ones, above all on diamond, SiC and nitrides. Where a line on other endings gives only their values, their warnings weren't printed. Such an ending may have a field, charge in its bands, next to no gap or rearranged atoms, as about half of those in a test of junctions did.", "warnings": ["Nothing tests whether the two crystals would react, or whether this interface could be grown. Other faces, endings or oxygen contents can give very different values."], "caution": "Some of these results are doubtful; see the notes after them.", "substrate": {"formula": "RuAl2", "space_group": "Fddd", "lattice_lengths_A": [4.699, 7.963, 8.772], "face": "(001)", "cells_in_the_ending": 1, "outer_planes_before_relaxing": "RuAl₂, RuAl₂ at 2.2 Å", "hse06_gap_eV": 0.59, "spin_orbit_coupling_included": true, "bare_ionisation_energy_eV": 4.41, "bare_electron_affinity_eV": 3.81}, "film": {"formula": "BiTi8O7", "space_group": "Cmmm", "lattice_lengths_A": [7.797, 16.784, 3.012], "face": "(010)", "cells_in_the_ending": 1, "outer_planes_before_relaxing": "BiTi₂O, O₂ at 2.0 Å, Ti₂O at 2.9 Å", "bare_work_function_eV": 3.16}, "fit": "3 cells of BiTi₈O₇(010) on 4 of RuAl₂(001), with [100] along [010], in 74.8 Å² and 228 atoms; the film is strained by +4.0% and +2.1% in the plane and −1.5% along its normal", "values": {"electron_barrier_eV": 0.66, "hole_barrier_eV": -0.07, "work_of_separation_J_per_m2": 2.33, "shortest_distance_across_A": 2.39, "interface_dipole_eV": -1.31}, "standard_errors": {"electron_barrier_eV": 0.07, "hole_barrier_eV": 0.07}, "definitions": {"electron_barrier_eV": "The substrate's conduction edge less the Fermi level.", "hole_barrier_eV": "The Fermi level less the substrate's valence edge.", "work_of_separation_J_per_m2": "The energy to part the interface into two relaxed slabs, with the film still strained.", "shortest_distance_across_A": "The shortest distance between an atom of the substrate and one of the film.", "interface_dipole_eV": "How far joining raises the film's levels against the substrate's, from where a common vacuum level puts them.", "standard_errors": "Rough allowances for tied endings, a field in a slab or charge in r²SCAN's bands. They aren't statistical, and leave out the method's own error."}, "search": ["the learned potential PET-MAD, with D3's dispersion, relaxed 32 placings of 2 pairs of endings, and has a work of separation of 2.21 J/m² for this one", "RuAl₂ ends, before relaxing and in one cell of its face, in RuAl₂, RuAl₂ at 2.2 Å", "BiTi₈O₇ ends, before relaxing and in one cell of its face, in BiTi₂O, O₂ at 2.0 Å, Ti₂O at 2.9 Å"], "other_endings": ["in the same DFT with BiTi₈O₇ ending in O₂, Ti₂O at 0.9 Å, Ti at 1.4 Å, Ti at 3.0 Å, which ranks 1.21 J/m² behind: electron barrier 0.81 eV, hole barrier −0.22 eV, dipole −0.58 eV and work of separation 1.13 J/m²"], "bonding": "shortest distance across 2.39 Å (O–Al, the film's atom first); contacts within 1.17 times their covalent radii and 0.7 Å of both atoms' shortest: Ti–Ru 8.0 per nm² at 2.46–3.39 Å, Ti–Al 12.0 per nm² at 2.75–3.16 Å, Bi–Ru 2.7 per nm² at 2.78–2.97 Å, Bi–Al 5.3 per nm² at 2.80–3.10 Å", "structure": {"cell_A": [[6.857, 4.047, 0.0], [-4.777, 8.094, 0.0], [0.0, 0.0, 53.76]], "symbols": "Ru Al Al Ru Al Al Ru Al Al Ru Al Al Ru Al Al Ru Al Al Ru Al Al Ru Al Al Ru Al Al Ru Al Al Ru Al Al Ru Al Al Ru Al Al Ru Al Al Ru Al Al Ru Al Al Ru Al Al Ru Al Al Ru Al Al Ru Al Al Ru Al Al Ru Al Al Ru Al Al Ru Al Al Ru Al Al Ru Al Al Ru Al Al Ru Al Al Ru Al Al Ru Al Al Ru Al Al Ru Al Al Ru Al Al Ru Al Al Ru Al Al Ru Al Al Ru Al Al Ru Al Al Ru Al Al Ru Al Al Ru Al Al Ru Al Al Ru Al Al Ru Al Al O O Ti Ti O Ti Ti O Ti Ti O O Bi Ti Ti O O O Ti Ti O Ti Ti O Ti Ti O O Bi Ti Ti O O O Ti Ti O Ti Ti O Ti Ti O O Bi Ti Ti O O O Ti Ti O Ti Ti O Ti Ti O O Bi Ti Ti O O O Ti Ti O Ti Ti O Ti Ti O O Bi Ti Ti O O O Ti Ti O Ti Ti O Ti Ti O O Bi Ti Ti O", "substrate_atoms": 132, "positions_from_the_learned_potential_A": [[-1.27, 6.07, 7.63], [1.1, 4.7, 7.43], [0.98, 7.43, 7.43], [4.47, 8.09, 9.77], [-0.13, 5.37, 9.7], [2.2, 6.77, 9.7], [-0.08, 4.04, 11.93], [-0.1, 6.76, 11.9], [2.18, 5.38, 11.9], [1.04, 6.07, 14.09], [3.3, 7.4, 14.09], [-1.22, 4.74, 14.09], [-1.27, 6.07, 16.29], [1.09, 4.74, 16.29], [0.99, 7.4, 16.29], [-2.39, 4.05, 18.48], [-0.13, 5.38, 18.48], [2.21, 6.76, 18.48], [-0.08, 4.05, 20.67], [-0.1, 6.76, 20.67], [2.18, 5.38, 20.67], [1.04, 6.07, 22.86], [3.3, 7.4, 22.86], [-1.22, 4.74, 22.86], [-1.27, 6.07, 25.04], [1.1, 4.74, 25.04], [0.97, 7.4, 25.05], [-2.39, 4.08, 27.2], [-0.12, 5.4, 27.23], [2.24, 6.8, 27.21], [-0.09, 4.05, 29.35], [-0.18, 6.75, 29.47], [2.14, 5.41, 29.36], [0.96, 10.11, 7.63], [3.33, 8.75, 7.43], [-3.65, 7.43, 7.43], [-0.16, 8.09, 9.77], [2.11, 9.42, 9.7], [-2.42, 6.77, 9.7], [2.16, 8.09, 11.93], [2.14, 10.8, 11.9], [-2.45, 5.38, 11.9], [3.27, 10.12, 14.09], [-1.33, 7.4, 14.09], [1.02, 8.79, 14.09], [0.96, 10.12, 16.29], [3.33, 8.79, 16.29], [-3.64, 7.4, 16.29], [-0.15, 8.09, 18.48], [2.1, 9.43, 18.48], [-2.41, 6.76, 18.48], [2.16, 8.09, 20.67], [2.13, 10.81, 20.67], [-2.44, 5.38, 20.67], [3.27, 10.12, 22.86], [-1.33, 7.4, 22.86], [1.02, 8.79, 22.86], [0.96, 10.12, 25.05], [3.32, 8.79, 25.05], [-3.62, 7.4, 25.07], [-0.14, 8.09, 27.25], [2.1, 9.45, 27.25], [-2.4, 6.73, 27.29], [2.2, 8.09, 29.41], [2.08, 10.87, 29.45], [-2.41, 5.32, 29.61], [1.12, 2.02, 7.63], [-1.29, 8.75, 7.43], [3.36, 3.39, 7.43], [2.08, 12.14, 9.77], [-2.52, 9.42, 9.7], [4.59, 2.72, 9.7], [-2.47, 8.09, 11.93], [2.29, 2.71, 11.9], [-0.21, 9.43, 11.9], [3.43, 2.02, 14.09], [5.69, 3.36, 14.09], [1.17, 0.69, 14.09], [1.12, 2.02, 16.29], [-1.29, 8.79, 16.29], [3.37, 3.36, 16.29], [0.0, 0.0, 18.48], [2.26, 1.33, 18.48], [4.6, 2.72, 18.48], [-2.47, 8.09, 20.67], [2.29, 2.72, 20.67], [-0.21, 9.43, 20.67], [3.43, 2.02, 22.86], [5.69, 3.36, 22.86], [1.17, 0.69, 22.86], [1.12, 2.02, 25.04], [-1.28, 8.79, 25.05], [3.39, 3.35, 25.06], [6.85, 4.05, 27.23], [-2.53, 9.41, 27.22], [4.59, 2.71, 27.28], [-2.41, 8.08, 29.41], [2.28, 2.74, 29.41], [-0.16, 9.38, 29.48], [3.35, 6.07, 7.63], [5.72, 4.7, 7.43], [-1.26, 3.39, 7.43], [2.23, 4.04, 9.77], [4.49, 5.37, 9.7], [-0.04, 2.72, 9.7], [4.54, 4.04, 11.93], [4.52, 6.76, 11.9], [-0.06, 1.33, 11.9], [5.66, 6.07, 14.09], [1.06, 3.36, 14.09], [3.41, 4.74, 14.09], [3.35, 6.07, 16.29], [5.72, 4.74, 16.29], [-1.25, 3.36, 16.29], [2.23, 4.05, 18.48], [4.49, 5.38, 18.48], [-0.02, 2.72, 18.48], [4.55, 4.05, 20.67], [4.52, 6.76, 20.67], [-0.05, 1.33, 20.67], [5.66, 6.07, 22.86], [1.06, 3.36, 22.86], [3.41, 4.74, 22.86], [3.35, 6.07, 25.03], [5.74, 4.74, 25.03], [-1.26, 3.36, 25.04], [2.24, 4.04, 27.22], [4.48, 5.36, 27.18], [-0.02, 2.71, 27.21], [4.53, 4.14, 29.4], [4.52, 6.76, 29.28], [0.01, 1.33, 29.42], [-1.62, 7.35, 46.33], [2.56, 9.82, 46.33], [-1.63, 9.16, 45.56], [0.98, 10.7, 45.56], [0.47, 8.59, 45.46], [-2.96, 6.56, 45.2], [0.47, 8.59, 43.5], [-2.96, 6.56, 43.19], [-2.52, 8.64, 43.06], [1.87, 11.23, 43.06], [-0.8, 7.84, 42.19], [1.74, 9.34, 42.19], [-3.76, 7.92, 40.2], [1.64, 9.22, 40.21], [-0.7, 7.97, 40.2], [-0.33, 9.94, 40.21], [1.71, 9.33, 38.21], [-0.78, 7.85, 38.21], [1.86, 11.22, 37.38], [-2.51, 8.66, 37.38], [-2.96, 6.57, 37.26], [0.47, 8.59, 36.86], [-2.95, 6.58, 35.28], [0.49, 8.54, 34.92], [0.92, 10.67, 34.8], [-1.59, 9.19, 34.79], [2.65, 9.84, 33.99], [-1.68, 7.29, 33.95], [-0.33, 9.88, 32.24], [-1.91, 7.34, 31.88], [2.72, 9.98, 32.01], [-3.83, 7.91, 32.31], [-0.03, 4.65, 46.33], [4.16, 7.12, 46.33], [-0.04, 6.47, 45.56], [2.57, 8.01, 45.56], [2.06, 5.89, 45.46], [-1.36, 3.86, 45.2], [2.06, 5.89, 43.5], [-1.36, 3.86, 43.19], [-0.93, 5.94, 43.06], [3.46, 8.53, 43.06], [0.79, 5.14, 42.19], [3.34, 6.64, 42.19], [-2.16, 5.22, 40.2], [3.23, 6.52, 40.21], [0.9, 5.28, 40.2], [1.26, 7.24, 40.21], [3.3, 6.63, 38.21], [0.82, 5.15, 38.21], [3.45, 8.52, 37.38], [-0.92, 5.96, 37.38], [-1.37, 3.87, 37.26], [2.06, 5.89, 36.86], [-1.35, 3.88, 35.28], [2.05, 5.89, 34.89], [2.53, 7.98, 34.82], [-0.01, 6.48, 34.81], [4.22, 7.19, 33.97], [-0.1, 4.63, 33.91], [1.34, 7.27, 31.94], [-0.24, 4.53, 31.82], [4.39, 7.28, 31.99], [-2.2, 5.27, 31.99], [1.56, 1.95, 46.33], [5.75, 4.42, 46.33], [1.56, 3.77, 45.56], [4.17, 5.31, 45.56], [3.65, 3.19, 45.46], [0.23, 1.16, 45.2], [3.65, 3.19, 43.5], [0.23, 1.17, 43.19], [0.67, 3.25, 43.06], [5.05, 5.83, 43.06], [2.38, 2.44, 42.19], [4.93, 3.94, 42.19], [-0.57, 2.52, 40.2], [4.82, 3.82, 40.21], [2.49, 2.58, 40.2], [2.85, 4.54, 40.21], [4.89, 3.93, 38.21], [2.41, 2.45, 38.21], [5.04, 5.82, 37.38], [0.67, 3.26, 37.38], [0.22, 1.17, 37.26], [3.65, 3.19, 36.86], [0.22, 1.17, 35.28], [3.62, 3.22, 34.92], [4.11, 5.29, 34.81], [1.58, 3.8, 34.81], [5.79, 4.48, 34.0], [1.47, 1.94, 33.98], [2.95, 4.45, 31.92], [1.24, 1.77, 31.96], [5.91, 4.47, 31.97], [-0.64, 2.47, 32.18]], "relaxed_positions_A": [[-1.27, 6.07, 7.63], [1.1, 4.7, 7.43], [0.98, 7.43, 7.43], [4.47, 8.09, 9.77], [-0.13, 5.37, 9.7], [2.2, 6.77, 9.7], [-0.08, 4.04, 11.93], [-0.1, 6.76, 11.9], [2.18, 5.38, 11.9], [1.04, 6.07, 14.09], [3.3, 7.4, 14.09], [-1.22, 4.74, 14.09], [-1.27, 6.07, 16.29], [1.09, 4.74, 16.29], [0.99, 7.4, 16.29], [-2.39, 4.05, 18.48], [-0.13, 5.38, 18.48], [2.21, 6.76, 18.48], [-0.08, 4.05, 20.67], [-0.1, 6.76, 20.67], [2.18, 5.38, 20.67], [1.04, 6.07, 22.86], [3.3, 7.4, 22.86], [-1.22, 4.74, 22.86], [-1.27, 6.08, 25.06], [1.1, 4.74, 25.04], [0.98, 7.4, 25.06], [-2.39, 4.08, 27.22], [-0.1, 5.39, 27.23], [2.24, 6.8, 27.24], [-0.09, 4.06, 29.4], [-0.17, 6.74, 29.47], [2.14, 5.42, 29.4], [0.96, 10.11, 7.63], [3.33, 8.75, 7.43], [-3.65, 7.43, 7.43], [-0.16, 8.09, 9.77], [2.11, 9.42, 9.7], [-2.42, 6.77, 9.7], [2.16, 8.09, 11.93], [2.14, 10.8, 11.9], [-2.45, 5.38, 11.9], [3.27, 10.12, 14.09], [-1.33, 7.4, 14.09], [1.02, 8.79, 14.09], [0.96, 10.12, 16.29], [3.33, 8.79, 16.29], [-3.64, 7.4, 16.29], [-0.15, 8.09, 18.48], [2.1, 9.43, 18.48], [-2.41, 6.76, 18.48], [2.16, 8.09, 20.67], [2.13, 10.81, 20.67], [-2.44, 5.38, 20.67], [3.27, 10.12, 22.86], [-1.33, 7.4, 22.86], [1.02, 8.79, 22.86], [0.96, 10.12, 25.07], [3.32, 8.79, 25.05], [-3.62, 7.4, 25.07], [-0.14, 8.1, 27.28], [2.11, 9.45, 27.27], [-2.4, 6.73, 27.3], [2.23, 8.09, 29.49], [2.11, 10.88, 29.46], [-2.41, 5.33, 29.63], [1.12, 2.02, 7.63], [-1.29, 8.75, 7.43], [3.36, 3.39, 7.43], [2.08, 12.14, 9.77], [-2.52, 9.42, 9.7], [4.59, 2.72, 9.7], [-2.47, 8.09, 11.93], [2.29, 2.71, 11.9], [-0.21, 9.43, 11.9], [3.43, 2.02, 14.09], [5.69, 3.36, 14.09], [1.17, 0.69, 14.09], [1.12, 2.02, 16.29], [-1.29, 8.79, 16.29], [3.37, 3.36, 16.29], [0.0, 0.0, 18.48], [2.26, 1.33, 18.48], [4.6, 2.72, 18.48], [-2.47, 8.09, 20.67], [2.29, 2.72, 20.67], [-0.21, 9.43, 20.67], [3.43, 2.02, 22.86], [5.69, 3.36, 22.86], [1.17, 0.69, 22.86], [1.12, 2.02, 25.06], [-1.28, 8.79, 25.06], [3.4, 3.35, 25.07], [6.85, 4.06, 27.27], [-2.52, 9.41, 27.25], [4.59, 2.71, 27.31], [-2.4, 8.07, 29.47], [2.28, 2.73, 29.44], [-0.15, 9.39, 29.52], [3.35, 6.07, 7.63], [5.72, 4.7, 7.43], [-1.26, 3.39, 7.43], [2.23, 4.04, 9.77], [4.49, 5.37, 9.7], [-0.04, 2.72, 9.7], [4.54, 4.04, 11.93], [4.52, 6.76, 11.9], [-0.06, 1.33, 11.9], [5.66, 6.07, 14.09], [1.06, 3.36, 14.09], [3.41, 4.74, 14.09], [3.35, 6.07, 16.29], [5.72, 4.74, 16.29], [-1.25, 3.36, 16.29], [2.23, 4.05, 18.48], [4.49, 5.38, 18.48], [-0.02, 2.72, 18.48], [4.55, 4.05, 20.67], [4.52, 6.76, 20.67], [-0.05, 1.33, 20.67], [5.66, 6.07, 22.86], [1.06, 3.36, 22.86], [3.41, 4.74, 22.86], [3.35, 6.07, 25.05], [5.74, 4.74, 25.04], [-1.25, 3.36, 25.05], [2.24, 4.05, 27.25], [4.48, 5.35, 27.2], [-0.03, 2.7, 27.25], [4.52, 4.17, 29.49], [4.55, 6.78, 29.3], [0.01, 1.34, 29.5], [-1.63, 7.31, 46.38], [2.55, 9.79, 46.38], [-1.64, 9.13, 45.61], [0.97, 10.67, 45.61], [0.46, 8.55, 45.51], [-2.97, 6.52, 45.25], [0.46, 8.55, 43.55], [-2.97, 6.53, 43.24], [-2.53, 8.61, 43.11], [1.86, 11.19, 43.11], [-0.82, 7.8, 42.24], [1.73, 9.3, 42.24], [-3.77, 7.88, 40.25], [1.63, 9.19, 40.26], [-0.71, 7.94, 40.26], [-0.34, 9.91, 40.26], [1.7, 9.29, 38.26], [-0.79, 7.81, 38.26], [1.85, 11.18, 37.43], [-2.53, 8.62, 37.43], [-2.97, 6.53, 37.31], [0.46, 8.55, 36.91], [-2.98, 6.55, 35.34], [0.49, 8.48, 34.96], [0.9, 10.63, 34.84], [-1.6, 9.16, 34.84], [2.65, 9.8, 34.02], [-1.68, 7.25, 34.01], [-0.33, 9.84, 32.28], [-1.96, 7.34, 31.9], [2.69, 9.89, 31.99], [-3.83, 7.87, 32.38], [-0.04, 4.62, 46.38], [4.15, 7.09, 46.38], [-0.05, 6.43, 45.61], [2.56, 7.97, 45.61], [2.05, 5.85, 45.51], [-1.38, 3.83, 45.25], [2.05, 5.85, 43.55], [-1.38, 3.83, 43.24], [-0.94, 5.91, 43.11], [3.45, 8.5, 43.11], [0.78, 5.1, 42.24], [3.32, 6.61, 42.24], [-2.17, 5.18, 40.25], [3.22, 6.49, 40.26], [0.88, 5.24, 40.26], [1.25, 7.21, 40.26], [3.29, 6.6, 38.26], [0.81, 5.11, 38.26], [3.44, 8.48, 37.43], [-0.93, 5.92, 37.43], [-1.38, 3.83, 37.31], [2.05, 5.86, 36.91], [-1.36, 3.84, 35.34], [2.05, 5.85, 34.93], [2.52, 7.95, 34.84], [-0.02, 6.44, 34.85], [4.21, 7.18, 34.0], [-0.11, 4.6, 33.99], [1.32, 7.21, 31.96], [-0.27, 4.43, 31.83], [4.34, 7.23, 32.0], [-2.2, 5.26, 32.01], [1.55, 1.92, 46.38], [5.74, 4.39, 46.38], [1.54, 3.73, 45.61], [4.15, 5.27, 45.61], [3.64, 3.16, 45.51], [0.22, 1.13, 45.25], [3.64, 3.16, 43.55], [0.22, 1.13, 43.24], [0.66, 3.21, 43.11], [5.04, 5.8, 43.11], [2.37, 2.41, 42.24], [4.92, 3.91, 42.24], [-0.58, 2.49, 40.25], [4.81, 3.79, 40.26], [2.48, 2.54, 40.26], [2.84, 4.51, 40.26], [4.88, 3.9, 38.26], [2.4, 2.41, 38.26], [5.03, 5.78, 37.43], [0.66, 3.23, 37.43], [0.21, 1.13, 37.31], [3.64, 3.16, 36.91], [0.21, 1.12, 35.34], [3.6, 3.21, 34.96], [4.12, 5.25, 34.83], [1.56, 3.75, 34.84], [5.78, 4.43, 34.04], [1.46, 1.9, 34.03], [2.91, 4.39, 31.98], [1.24, 1.75, 31.94], [5.91, 4.47, 31.94], [-0.66, 2.44, 32.28]], "largest_force_eV_per_A": 0.061}, "notes_on_the_results": {"warnings": ["The slab of RuAl₂ carries a field, by which its levels are put 0.21 eV lower at the interface than in its middle. The values are less sure for that.", "Alone, the slab of RuAl₂ has states deep in its gap, as a face that isn't fully reconstructed does. Its bare levels, the dipole and the work may therefore be far from a real surface's.", "A negative barrier's size isn't reliable, since the edges were corrected after the charge had settled, and the k-mesh misses the band's extremum. It means that there is little or no barrier, and that the other is about the gap."]}, "run_times": ["structure search with the learned potential PET-MAD and D3 (228 atoms): 355 s on 16 vCPUs (Intel Xeon).", "r²SCAN+rVV10 potentials and edges of a bulk crystal in our DFT code (6 atoms): 6 s on 16 vCPUs (AMD EPYC).", "HSE06 band edges of a bulk crystal in our DFT code (6 atoms): 12 s on 16 vCPUs (Intel Xeon).", "r²SCAN+rVV10 relaxation of a slab in our DFT code, 5 runs (96 to 228 atoms): 76 to 949 s each on 16 vCPUs (AMD EPYC, Intel Xeon).", "r²SCAN+rVV10 single point of a slab in our DFT code, 2 runs (228 atoms): 420 to 421 s each on 60 vCPUs (Intel Xeon).", "r²SCAN+rVV10 single point of a slab in our DFT code, 3 runs (96 to 132 atoms): 152 to 181 s each on 16 vCPUs (AMD EPYC, Intel Xeon)."]}